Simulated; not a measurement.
{"series": "Light impurities in IrSi, at Si vacancies", "what_changes": "the guest", "about": "These values are gathered from the members' own records, and the series may have further members that aren't given here. A pair of members is compared in the methods that have both. The methods disagree on it if two put it in opposite orders, each by more than any stated margin, and it's otherwise too close to tell if one is within that margin. Signs are counted likewise. A percentage is null where the mean size is within the margin. Agreement between methods doesn't show that they're right.", "quantities": [{"quantity": "the static solution energy from the guest's element, with the removed atom going to its own pure element, in eV", "methods_and_checks": ["Calculated in VASP, in an ideal crystal, at r²SCAN's structures, which began from learned potentials' searches. The other methods are single points. We found no sound measurement for this sort of guest and host, so these values are unchecked."], "members": [{"member": "H", "note": "The guest's element is taken as H₂ gas.", "r²SCAN": 2.95, "r²SCAN+rVV10": 3.02, "PBEsol": 2.92, "RPBE": 2.88}, {"member": "He", "note": "The guest's element is taken as He gas.", "r²SCAN": 5.03, "r²SCAN+rVV10": 5.16, "PBEsol": 5.18, "RPBE": 4.89}, {"member": "C", "note": "The guest's element is taken as diamond, which is not its standard state.", "r²SCAN": 4.18, "r²SCAN+rVV10": 4.23, "PBEsol": 4.18, "RPBE": 3.89}, {"member": "N", "note": "The guest's element is taken as N₂ gas. That vacancy isn't a plain one: with the guest a host atom leaves its site.", "r²SCAN": 4.26, "r²SCAN+rVV10": 4.2, "PBEsol": 4.14, "RPBE": 4.41}, {"member": "O", "note": "The guest's element is taken as O₂ gas.", "r²SCAN": 2.39, "r²SCAN+rVV10": 2.42, "PBEsol": 2.53, "RPBE": 2.53}, {"member": "F", "note": "The guest's element is taken as F₂ gas.", "r²SCAN": 1.78, "r²SCAN+rVV10": 1.81, "PBEsol": 2.2, "RPBE": 2.05}, {"member": "P", "note": "The guest's element is taken as P₂ gas, which is not its standard state. In the lowest interstitial at least one of the host's atoms has left its own site, which may take a high barrier. The values assume that such an atom stays near, though it may go off altogether and leave the guest with a vacancy. By the quicker settings, the guest in the undisturbed crystal lies about 0.9 eV higher, and would have a higher solution energy, a stronger binding to vacancies and perhaps a lower barrier, by up to that much. Its own record lists a doubt.", "r²SCAN": -0.65, "r²SCAN+rVV10": -0.82, "PBEsol": -0.79, "RPBE": -0.3}, {"member": "S", "note": "The guest's element is taken as S₂ gas, which is not its standard state.", "r²SCAN": 1.27, "r²SCAN+rVV10": 1.12, "PBEsol": 1.11, "RPBE": 1.52}, {"member": "Cl", "note": "The guest's element is taken as Cl₂ gas. Its own record lists a doubt.", "r²SCAN": 3.74, "r²SCAN+rVV10": 3.64, "PBEsol": 3.75, "RPBE": 3.96}, {"member": "Ar", "note": "The guest's element is taken as Ar gas. Its own record lists a doubt.", "r²SCAN": 8.25, "r²SCAN+rVV10": 8.23, "PBEsol": 8.21, "RPBE": 8.33}, {"member": "Br", "note": "The guest's element is taken as Br₂ gas, which is not its standard state. In the lowest interstitial at least one of the host's atoms has left its own site, which may take a high barrier. The values assume that such an atom stays near, though it may go off altogether and leave the guest with a vacancy. Its own record lists a doubt.", "r²SCAN": 4.04, "r²SCAN+rVV10": 3.92, "PBEsol": 3.89, "RPBE": 4.19}, {"member": "I", "note": "The guest's element is taken as I₂ gas, which is not its standard state. In the lowest interstitial at least one of the host's atoms has left its own site, which may take a high barrier. The values assume that such an atom stays near, though it may go off altogether and leave the guest with a vacancy. Its own record lists a doubt.", "r²SCAN": 4.11, "r²SCAN+rVV10": 3.93, "PBEsol": 3.85, "RPBE": 4.24}], "agreement": {"margin": 0.03, "all methods": {"on_each_member's_sign": {"agree": 12, "disagree": 0}, "on_each_pair's_order": {"agree": 61, "disagree": 5}}, "r²SCAN+rVV10 against r²SCAN": {"on_each_member's_sign": {"agree": 12, "disagree": 0}, "on_each_pair's_order": {"agree": 64, "disagree": 0, "too_close_to_tell": 2}, "mean_difference": -0.0408, "mean_absolute_difference_as_percent_of_the_mean_size": 2.6, "mean_absolute_difference_in_changes_between_members_as_percent_of_their_mean_size": 5.0}, "PBEsol against r²SCAN": {"on_each_member's_sign": {"agree": 12, "disagree": 0}, "on_each_pair's_order": {"agree": 64, "disagree": 2}, "mean_difference": -0.015, "mean_absolute_difference_as_percent_of_the_mean_size": 3.8, "mean_absolute_difference_in_changes_between_members_as_percent_of_their_mean_size": 8.3}, "RPBE against r²SCAN": {"on_each_member's_sign": {"agree": 12, "disagree": 0}, "on_each_pair's_order": {"agree": 63, "disagree": 3}, "mean_difference": 0.103, "mean_absolute_difference_as_percent_of_the_mean_size": 5.3, "mean_absolute_difference_in_changes_between_members_as_percent_of_their_mean_size": 8.5}}}, {"quantity": "the static binding energy of an interstitial guest to the vacancy, positive where they attract, in eV", "methods_and_checks": ["Calculated in VASP, in an ideal crystal, at r²SCAN's structures, which began from learned potentials' searches. The other methods are single points. We found no sound measurement for this sort of guest and host, so these values are unchecked."], "members": [{"member": "H", "r²SCAN": 1.18, "r²SCAN+rVV10": 1.21, "PBEsol": 1.15, "RPBE": 1.06}, {"member": "He", "r²SCAN": 1.96, "r²SCAN+rVV10": 1.94, "PBEsol": 1.68, "RPBE": 1.79}, {"member": "C", "r²SCAN": 1.86, "r²SCAN+rVV10": 1.98, "PBEsol": 2.04, "RPBE": 1.68}, {"member": "N", "note": "That vacancy isn't a plain one: with the guest a host atom leaves its site.", "r²SCAN": 1.01, "r²SCAN+rVV10": 1.11, "PBEsol": 1.14, "RPBE": 0.92}, {"member": "O", "r²SCAN": 1.21, "r²SCAN+rVV10": 1.27, "PBEsol": 1.2, "RPBE": 1.2}, {"member": "F", "r²SCAN": 2.2, "r²SCAN+rVV10": 2.29, "PBEsol": 2.14, "RPBE": 2.06}, {"member": "P", "note": "In the lowest interstitial at least one of the host's atoms has left its own site, which may take a high barrier. The values assume that such an atom stays near, though it may go off altogether and leave the guest with a vacancy. By the quicker settings, the guest in the undisturbed crystal lies about 0.9 eV higher, and would have a higher solution energy, a stronger binding to vacancies and perhaps a lower barrier, by up to that much. Its own record lists a doubt.", "r²SCAN": 5.19, "r²SCAN+rVV10": 5.33, "PBEsol": 5.37, "RPBE": 4.82}, {"member": "S", "r²SCAN": 4.52, "r²SCAN+rVV10": 4.7, "PBEsol": 4.6, "RPBE": 4.12}, {"member": "Cl", "note": "Its own record lists a doubt.", "r²SCAN": 4.54, "r²SCAN+rVV10": 4.7, "PBEsol": 4.46, "RPBE": 4.19}, {"member": "Ar", "note": "Its own record lists a doubt.", "r²SCAN+rVV10": 3.5, "PBEsol": 3.45, "RPBE": 2.94}, {"member": "Br", "note": "In the lowest interstitial at least one of the host's atoms has left its own site, which may take a high barrier. The values assume that such an atom stays near, though it may go off altogether and leave the guest with a vacancy. Its own record lists a doubt.", "r²SCAN": 5.29, "r²SCAN+rVV10": 5.45, "PBEsol": 5.31, "RPBE": 4.79}, {"member": "I", "note": "In the lowest interstitial at least one of the host's atoms has left its own site, which may take a high barrier. The values assume that such an atom stays near, though it may go off altogether and leave the guest with a vacancy. Its own record lists a doubt.", "r²SCAN": 5.25, "r²SCAN+rVV10": 5.4, "PBEsol": 5.46, "RPBE": 4.88}]}]}